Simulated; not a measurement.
{"material": "P6₃/m Si₃N₄(0001) on Pnma Cd₂GeAs₄(100)", "family": "junctions of semiconductors and insulators", "design": {"substrate": "Cd2GeAs4", "film": "Si3N4", "fit": 1}, "method": "One abrupt interface between two stoichiometric slabs in vacuum, at 0 K, with the film strained to the substrate. Indices are on the axes of each space group's standard setting. Each crystal was relaxed beforehand in r²SCAN+rVV10 in VASP. The learned potential PET-MAD ranked its faces and endings, and with D3 chose the arrangement, and but for magnetic metals and some other magnets set the film's thinning and inner displacements and each slab's far face, which DFT holds as they are. r²SCAN+rVV10 in our DFT code (PAW, 480 eV, dipole correction) relaxed up to 6 Å on each side of the interface, and the same atoms of each slab alone, for up to three pairs of endings. The values are those of the pair with the highest work of separation less the cost of its two cuts, which is the potential's less what the bare slabs gain in DFT. Band edges are those of the unstrained bulk crystals in HSE06, plus any spin–orbit shift, lined up by the atoms' potentials in each slab's middle, and followed to the interface along any field there. The spin–orbit shifts of Cd₂GeAs₄ are from r²SCAN in VASP.", "check_against_measurements": {"summary": "The valence offsets were compared with published measurements on 103 pairs, whatever face was measured, and the conduction offsets on 40, many of them derived from measured gaps. They were 0.91 and 0.93 eV off (root mean square). Half of the valence offsets were within 0.38 eV, but 19 missed by over 1 eV, and the worst by 3.9 eV. Sorted afterwards, those with a face that is said to be made neutral by a partly filled plane, or with a warning of a field, did no better than predicting no change, and those with a gap of over 6 eV were about 1.2 eV off. The work and the dipole are unchecked. About a fifth of the library was added after this comparison: most of its magnets, ordered alloys and semimetals, every crystal of over 24 atoms, and those with Pr, Nd or a noble gas.", "properties": {"valence offset": {"bar": "missed, with a mean error in a change of 0.92 eV, against a bar of 0.35 and 1.76 for predicting no change", "least_change_taken_as_resolved": "0.95 eV"}, "conduction offset": {"bar": "missed, with a mean error in a change of 0.70 eV, against a bar of 0.35 and 1.42 for predicting no change", "least_change_taken_as_resolved": "0.95 eV"}}}, "warnings": ["Only those faces of Cd₂GeAs₄ that have small cells were tried, so it may have one of lower energy.", "Nothing tests how far the two crystals would react in time, or whether this interface could be grown. Other faces, endings or oxygen contents can give very different values."], "caution": "Some of these results are doubtful; see the notes after them.", "substrate": {"formula": "Cd2GeAs4", "space_group": "Pnma", "lattice_lengths_A": [7.23, 7.416, 12.73], "face": "(100)", "cells_in_the_ending": 1, "outer_planes_before_relaxing": "Cd₂GeAs₂, As₂ at 0.5 Å, GeAs₂ at 1.2 Å, Cd₂As₂ at 1.5 Å", "on_the_relaxed_bare_face": "each element's outermost atom lies at a depth of 0.0 Å for As, 0.3 Å for Ge and 1.0 Å for Cd", "hse06_gap_eV": 0.73, "r2scan_rvv10_gap_without_spin_orbit_coupling_eV": 0.57, "spin_orbit_coupling_included": true, "bare_ionisation_energy_eV": 5.1, "bare_electron_affinity_eV": 4.37}, "film": {"formula": "Si3N4", "space_group": "P6_3/m", "lattice_lengths_A": [7.597, 7.597, 2.903], "face": "(0001)", "cells_in_the_ending": 1, "outer_planes_before_relaxing": "Si₃N₄, Si₃N₄ at 1.5 Å, Si₃N₄ at 2.9 Å", "on_the_relaxed_bare_face": "each element's outermost atom lies at a depth of 0.0 Å for N and 0.5 Å for Si", "note": "The lattice lengths are the unstrained crystal's, and the bare levels the strained film's.", "hse06_gap_eV": 5.78, "r2scan_rvv10_gap_without_spin_orbit_coupling_eV": 4.97, "spin_orbit_coupling_included": false, "bare_ionisation_energy_eV": 6.66, "bare_electron_affinity_eV": 0.88}, "fit": "2 cells of Si₃N₄(0001) on 1 of Cd₂GeAs₄(100), with [11-20] along [010], in 94.4 Å² and 280 atoms; the film is strained by −2.4% and −3.3% in the plane and +1.5% along its normal", "values": {"valence_offset_eV": -1.24, "conduction_offset_eV": 3.81, "work_of_separation_J_per_m2": 1.72, "shortest_distance_across_A": 1.89, "interface_dipole_eV": 0.32, "alignment": "straddling (type I), with the lower conduction edge in Cd₂GeAs₄ and the higher valence edge in Cd₂GeAs₄"}, "standard_errors": {}, "definitions": {"valence_offset_eV": "The film's valence edge less the substrate's.", "conduction_offset_eV": "The film's conduction edge less the substrate's.", "work_of_separation_J_per_m2": "The energy to part the interface into two relaxed slabs, with the film still strained.", "shortest_distance_across_A": "The shortest distance between an atom of the substrate and one of the film.", "interface_dipole_eV": "How far joining raises the film's levels against the substrate's, from where a common vacuum level puts them."}, "search": ["the learned potential PET-MAD, with D3's dispersion, relaxed 32 placings, and has a work of separation of 1.69 J/m² for this one", "Cd₂GeAs₄ ends, before relaxing and in one cell of its face, in Cd₂GeAs₂, As₂ at 0.5 Å, GeAs₂ at 1.2 Å, Cd₂As₂ at 1.5 Å", "Si₃N₄ ends, before relaxing and in one cell of its face, in Si₃N₄, Si₃N₄ at 1.5 Å, Si₃N₄ at 2.9 Å"], "other_endings": [], "bonding": "shortest distance across 1.89 Å (N–Ge, the film's atom first); contacts within 1.17 times their covalent radii and 0.7 Å of both atoms' shortest: N–Ge 1.1 per nm² at 1.89 Å, N–As 2.1 per nm² at 1.90–1.94 Å, N–Cd 2.1 per nm² at 2.25–2.28 Å, Si–As 4.2 per nm² at 2.32–2.43 Å, Si–Ge 1.1 per nm² at 2.35 Å", "structure": {"cell_A": [[7.416, 0.0, 0.0], [0.0, 12.73, 0.0], [0.0, 0.0, 57.6]], "symbols": "As As Cd Cd Ge As As As As Ge Cd Cd As As As As Cd Cd Ge As As As As Ge Cd Cd As As As As Cd Cd Ge As As As As Ge Cd Cd As As As As Cd Cd Ge As As As As Ge Cd Cd As As As As Cd Cd Ge As As As As Ge Cd Cd As As As As Cd Cd Ge As As As As Ge Cd Cd As As As As Cd Cd Ge As As As As Ge Cd Cd As As Si Si Si N N N N Si Si Si N N N N Si Si Si N N N N Si Si Si N N N N Si Si Si N N N N Si Si Si N N N N Si Si Si N N N N Si Si Si N N N N Si Si Si N N N N Si Si Si N N N N Si Si Si N N N N Si Si Si N N N N Si Si Si N N N N Si Si Si N N N N Si Si Si N N N N Si Si Si N N N N Si Si Si N N N N Si Si Si N N N N Si Si Si N N N N Si Si Si N N N N Si Si Si N N N N Si Si Si N N N N Si Si Si N N N N Si Si Si N N N N Si Si Si N N N N Si Si Si N N N N", "substrate_atoms": 98, "positions_from_the_learned_potential_A": [[1.86, 5.37, 7.43], [1.85, 12.38, 7.15], [0.33, 1.64, 8.05], [3.38, 1.64, 8.05], [5.56, 5.44, 7.32], [3.79, 8.62, 7.76], [7.34, 8.62, 7.75], [3.71, 4.21, 8.51], [7.41, 4.22, 8.51], [1.86, 7.5, 8.72], [0.1, 11.1, 8.79], [3.6, 11.1, 8.79], [5.57, 0.37, 8.93], [5.56, 7.47, 8.94], [1.85, 0.99, 11.01], [1.86, 6.88, 11.11], [0.18, 4.73, 11.1], [3.53, 4.73, 11.1], [5.56, 1.03, 11.23], [3.79, 10.51, 11.46], [7.33, 10.51, 11.46], [3.61, 2.23, 12.12], [0.1, 2.23, 12.12], [1.85, 11.68, 12.37], [7.23, 8.02, 12.46], [3.9, 8.02, 12.46], [5.56, 5.85, 12.47], [5.56, 11.75, 12.63], [1.85, 5.38, 14.58], [1.85, 12.22, 14.74], [0.19, 1.66, 14.75], [3.52, 1.66, 14.75], [5.56, 5.31, 14.84], [3.81, 8.59, 15.09], [7.32, 8.59, 15.09], [3.61, 4.14, 15.74], [0.1, 4.14, 15.74], [1.85, 7.42, 15.99], [7.23, 11.07, 16.08], [3.9, 11.07, 16.08], [5.56, 0.51, 16.09], [5.56, 7.35, 16.24], [1.85, 0.98, 18.2], [1.85, 6.88, 18.35], [0.19, 4.71, 18.36], [3.52, 4.71, 18.36], [5.56, 1.05, 18.45], [3.81, 10.5, 18.7], [7.32, 10.5, 18.7], [3.61, 2.23, 19.35], [0.1, 2.23, 19.35], [1.85, 11.68, 19.6], [7.23, 8.02, 19.69], [3.9, 8.02, 19.69], [5.56, 5.85, 19.7], [5.56, 11.75, 19.86], [1.85, 5.38, 21.81], [1.85, 12.22, 21.97], [0.19, 1.66, 21.98], [3.52, 1.66, 21.98], [5.56, 5.31, 22.07], [3.81, 8.59, 22.32], [7.32, 8.59, 22.32], [3.61, 4.14, 22.97], [0.1, 4.14, 22.97], [1.85, 7.42, 23.22], [7.23, 11.07, 23.31], [3.9, 11.07, 23.31], [5.56, 0.51, 23.32], [5.56, 7.35, 23.47], [1.85, 0.98, 25.43], [1.85, 6.88, 25.58], [0.19, 4.71, 25.59], [3.52, 4.71, 25.59], [5.56, 1.05, 25.68], [3.81, 10.5, 25.93], [7.32, 10.5, 25.93], [3.62, 2.22, 26.6], [0.1, 2.24, 26.65], [1.85, 11.65, 26.83], [6.9, 7.95, 26.21], [3.77, 8.01, 27.09], [5.5, 5.89, 27.06], [5.57, 11.74, 27.05], [3.35, 4.39, 29.78], [1.86, 12.01, 29.21], [0.2, 1.5, 29.26], [3.84, 1.01, 28.94], [6.5, 6.02, 29.38], [2.72, 8.29, 29.54], [0.41, 8.07, 28.84], [5.38, 3.68, 31.04], [1.58, 3.2, 31.02], [2.91, 6.43, 31.06], [0.09, 10.77, 30.93], [3.95, 10.54, 30.3], [5.76, 0.03, 30.39], [5.83, 8.46, 30.22], [3.21, 1.92, 49.95], [1.73, 12.18, 49.95], [4.61, 12.14, 49.95], [3.18, 0.26, 50.45], [4.56, 2.73, 50.22], [0.34, 0.19, 50.22], [0.94, 4.2, 50.23], [7.07, 0.69, 48.77], [0.85, 3.37, 48.77], [5.34, 3.06, 48.77], [6.89, 2.37, 48.71], [5.43, 0.13, 48.67], [2.17, 2.26, 48.67], [1.96, 11.12, 48.67], [2.99, 1.95, 47.17], [1.82, 11.98, 47.18], [4.75, 12.32, 47.18], [3.19, 0.26, 47.19], [4.52, 2.68, 47.24], [0.4, 0.18, 47.24], [0.92, 4.26, 47.24], [7.12, 0.69, 45.75], [0.82, 3.4, 45.75], [5.33, 3.02, 45.75], [6.89, 2.37, 45.75], [5.54, 0.03, 45.73], [2.2, 2.4, 45.73], [1.83, 11.07, 45.73], [2.96, 1.94, 44.27], [1.85, 11.96, 44.27], [4.76, 12.35, 44.27], [3.19, 0.26, 44.27], [4.52, 2.61, 44.27], [0.47, 0.22, 44.27], [0.84, 4.29, 44.27], [7.12, 0.69, 42.8], [0.81, 3.4, 42.8], [5.32, 3.01, 42.8], [6.89, 2.37, 42.8], [5.56, 0.02, 42.8], [2.2, 2.42, 42.8], [1.82, 11.07, 42.8], [2.96, 1.94, 41.32], [1.85, 11.96, 41.33], [4.76, 12.35, 41.33], [3.19, 0.26, 41.33], [4.52, 2.61, 41.33], [0.47, 0.22, 41.33], [0.84, 4.29, 41.33], [7.12, 0.69, 39.85], [0.81, 3.4, 39.85], [5.32, 3.01, 39.85], [6.89, 2.37, 39.85], [5.56, 0.02, 39.85], [2.2, 2.42, 39.85], [1.82, 11.07, 39.85], [2.96, 1.94, 38.38], [1.85, 11.96, 38.38], [4.76, 12.35, 38.38], [3.19, 0.26, 38.38], [4.52, 2.61, 38.38], [0.47, 0.22, 38.38], [0.84, 4.29, 38.38], [7.11, 0.69, 36.91], [0.82, 3.4, 36.91], [5.34, 3.02, 36.92], [6.9, 2.37, 36.9], [5.54, 0.02, 36.91], [2.21, 2.42, 36.91], [1.83, 11.05, 36.94], [3.0, 1.94, 35.47], [1.84, 11.96, 35.52], [4.76, 12.32, 35.43], [3.19, 0.26, 35.44], [4.55, 2.62, 35.45], [0.44, 0.19, 35.45], [0.87, 4.29, 35.44], [7.12, 0.67, 33.94], [0.85, 3.39, 33.97], [5.37, 3.03, 33.99], [6.93, 2.37, 33.91], [5.51, 0.11, 33.99], [2.23, 2.38, 34.01], [1.98, 11.08, 34.05], [3.0, 2.07, 32.51], [1.92, 12.25, 32.87], [4.83, 12.38, 32.48], [3.23, 0.36, 32.31], [4.54, 2.74, 32.52], [0.48, 0.17, 32.53], [0.98, 4.25, 32.48], [6.92, 8.28, 49.95], [5.43, 5.82, 49.95], [0.9, 5.77, 49.95], [6.89, 6.63, 50.45], [0.85, 9.1, 50.22], [4.05, 6.56, 50.22], [4.65, 10.57, 50.23], [3.36, 7.05, 48.77], [4.55, 9.73, 48.77], [1.64, 9.42, 48.77], [3.18, 8.74, 48.71], [1.73, 6.49, 48.67], [5.88, 8.63, 48.67], [5.67, 4.75, 48.67], [6.7, 8.32, 47.17], [5.53, 5.61, 47.18], [1.04, 5.95, 47.18], [6.89, 6.63, 47.19], [0.82, 9.05, 47.24], [4.1, 6.54, 47.24], [4.62, 10.63, 47.24], [3.41, 7.06, 45.75], [4.53, 9.77, 45.75], [1.62, 9.38, 45.75], [3.18, 8.73, 45.75], [1.84, 6.4, 45.73], [5.9, 8.77, 45.73], [5.54, 4.7, 45.73], [6.67, 8.31, 44.27], [5.56, 5.59, 44.27], [1.05, 5.98, 44.27], [6.9, 6.63, 44.27], [0.81, 8.98, 44.27], [4.18, 6.58, 44.27], [4.55, 10.66, 44.27], [3.42, 7.06, 42.8], [4.52, 9.77, 42.8], [1.61, 9.38, 42.8], [3.18, 8.73, 42.8], [1.85, 6.38, 42.8], [5.91, 8.78, 42.8], [5.53, 4.7, 42.8], [6.67, 8.31, 41.32], [5.56, 5.59, 41.33], [1.05, 5.98, 41.33], [6.9, 6.63, 41.33], [0.81, 8.98, 41.33], [4.18, 6.58, 41.33], [4.55, 10.66, 41.33], [3.42, 7.06, 39.85], [4.52, 9.77, 39.85], [1.61, 9.38, 39.85], [3.18, 8.73, 39.85], [1.85, 6.38, 39.85], [5.91, 8.78, 39.85], [5.53, 4.7, 39.85], [6.67, 8.31, 38.38], [5.56, 5.59, 38.38], [1.05, 5.98, 38.38], [6.9, 6.63, 38.38], [0.81, 8.98, 38.38], [4.18, 6.58, 38.38], [4.55, 10.66, 38.38], [3.42, 7.06, 36.91], [4.53, 9.77, 36.89], [1.6, 9.36, 36.89], [3.18, 8.74, 36.88], [1.85, 6.4, 36.92], [5.91, 8.78, 36.9], [5.54, 4.71, 36.92], [6.66, 8.33, 35.4], [5.57, 5.62, 35.47], [1.04, 5.99, 35.46], [6.91, 6.65, 35.45], [0.8, 9.03, 35.39], [4.17, 6.59, 35.43], [4.59, 10.63, 35.4], [3.42, 7.06, 33.95], [4.51, 9.77, 33.86], [1.58, 9.41, 33.87], [3.15, 8.73, 33.83], [1.83, 6.41, 34.01], [5.84, 8.68, 33.92], [5.61, 4.72, 34.03], [6.7, 8.29, 32.46], [5.57, 5.54, 32.52], [1.11, 5.96, 32.51], [6.94, 6.57, 32.4], [0.7, 9.19, 32.44], [4.17, 6.51, 32.48], [4.55, 10.73, 32.47]], "relaxed_positions_A": [[1.86, 5.37, 7.43], [1.85, 12.38, 7.15], [0.33, 1.64, 8.05], [3.38, 1.64, 8.05], [5.56, 5.44, 7.32], [3.79, 8.62, 7.76], [7.34, 8.62, 7.75], [3.71, 4.21, 8.51], [7.41, 4.22, 8.51], [1.86, 7.5, 8.72], [0.1, 11.1, 8.79], [3.6, 11.1, 8.79], [5.57, 0.37, 8.93], [5.56, 7.47, 8.94], [1.85, 0.99, 11.01], [1.86, 6.88, 11.11], [0.18, 4.73, 11.1], [3.53, 4.73, 11.1], [5.56, 1.03, 11.23], [3.79, 10.51, 11.46], [7.33, 10.51, 11.46], [3.61, 2.23, 12.12], [0.1, 2.23, 12.12], [1.85, 11.68, 12.37], [7.23, 8.02, 12.46], [3.9, 8.02, 12.46], [5.56, 5.85, 12.47], [5.56, 11.75, 12.63], [1.85, 5.38, 14.58], [1.85, 12.22, 14.74], [0.19, 1.66, 14.75], [3.52, 1.66, 14.75], [5.56, 5.31, 14.84], [3.81, 8.59, 15.09], [7.32, 8.59, 15.09], [3.61, 4.14, 15.74], [0.1, 4.14, 15.74], [1.85, 7.42, 15.99], [7.23, 11.07, 16.08], [3.9, 11.07, 16.08], [5.56, 0.51, 16.09], [5.56, 7.35, 16.24], [1.85, 0.98, 18.2], [1.85, 6.88, 18.35], [0.19, 4.71, 18.36], [3.52, 4.71, 18.36], [5.56, 1.05, 18.45], [3.81, 10.5, 18.7], [7.32, 10.5, 18.7], [3.61, 2.23, 19.35], [0.1, 2.23, 19.35], [1.85, 11.68, 19.6], [7.23, 8.02, 19.69], [3.9, 8.02, 19.69], [5.56, 5.85, 19.7], [5.56, 11.75, 19.86], [1.85, 5.38, 21.81], [1.85, 12.22, 21.97], [0.19, 1.66, 21.98], [3.52, 1.66, 21.98], [5.56, 5.31, 22.07], [3.81, 8.59, 22.32], [7.32, 8.59, 22.32], [3.61, 4.14, 22.97], [0.1, 4.14, 22.97], [1.85, 7.42, 23.22], [7.23, 11.07, 23.31], [3.9, 11.07, 23.31], [5.56, 0.51, 23.32], [5.56, 7.35, 23.47], [1.85, 0.98, 25.43], [1.85, 6.88, 25.58], [0.19, 4.71, 25.59], [3.52, 4.71, 25.59], [5.56, 1.05, 25.68], [3.81, 10.5, 25.93], [7.32, 10.5, 25.93], [3.61, 2.22, 26.6], [0.11, 2.24, 26.65], [1.85, 11.64, 26.84], [6.88, 7.95, 26.23], [3.82, 8.01, 27.07], [5.51, 5.85, 27.05], [5.57, 11.73, 27.06], [3.34, 4.41, 29.79], [1.84, 12.03, 29.21], [0.19, 1.53, 29.31], [3.82, 1.02, 28.94], [6.49, 6.0, 29.39], [2.76, 8.27, 29.53], [0.43, 8.02, 28.84], [5.38, 3.69, 31.05], [1.59, 3.18, 31.03], [2.91, 6.45, 31.08], [0.05, 10.79, 30.94], [3.9, 10.52, 30.35], [5.73, 0.04, 30.39], [5.84, 8.46, 30.19], [3.21, 1.92, 49.97], [1.73, 12.18, 49.98], [4.61, 12.14, 49.98], [3.18, 0.26, 50.48], [4.56, 2.73, 50.24], [0.34, 0.19, 50.25], [0.94, 4.2, 50.25], [7.07, 0.68, 48.8], [0.85, 3.36, 48.8], [5.35, 3.06, 48.79], [6.89, 2.37, 48.73], [5.44, 0.13, 48.7], [2.17, 2.26, 48.69], [1.96, 11.11, 48.7], [2.99, 1.95, 47.2], [1.82, 11.97, 47.2], [4.75, 12.32, 47.2], [3.19, 0.26, 47.22], [4.53, 2.68, 47.27], [0.4, 0.17, 47.27], [0.92, 4.26, 47.27], [7.12, 0.69, 45.78], [0.82, 3.4, 45.78], [5.33, 3.01, 45.78], [6.89, 2.37, 45.78], [5.55, 0.03, 45.76], [2.2, 2.4, 45.76], [1.84, 11.07, 45.76], [2.96, 1.94, 44.3], [1.85, 11.95, 44.3], [4.76, 12.34, 44.3], [3.19, 0.26, 44.3], [4.52, 2.61, 44.3], [0.47, 0.22, 44.3], [0.84, 4.29, 44.3], [7.13, 0.69, 42.83], [0.81, 3.4, 42.83], [5.32, 3.01, 42.82], [6.89, 2.37, 42.83], [5.56, 0.01, 42.83], [2.2, 2.41, 42.82], [1.82, 11.06, 42.83], [2.96, 1.94, 41.35], [1.85, 11.95, 41.35], [4.76, 12.34, 41.35], [3.19, 0.26, 41.35], [4.52, 2.61, 41.35], [0.47, 0.22, 41.35], [0.84, 4.29, 41.35], [7.13, 0.69, 39.88], [0.81, 3.4, 39.88], [5.32, 3.01, 39.88], [6.89, 2.37, 39.88], [5.56, 0.01, 39.88], [2.2, 2.41, 39.88], [1.82, 11.06, 39.88], [2.96, 1.94, 38.4], [1.85, 11.95, 38.41], [4.76, 12.34, 38.41], [3.19, 0.26, 38.41], [4.52, 2.61, 38.4], [0.47, 0.22, 38.41], [0.84, 4.29, 38.4], [7.11, 0.68, 36.93], [0.82, 3.4, 36.93], [5.34, 3.02, 36.94], [6.9, 2.36, 36.93], [5.55, 0.02, 36.93], [2.21, 2.41, 36.94], [1.83, 11.05, 36.96], [3.0, 1.94, 35.49], [1.85, 11.96, 35.53], [4.76, 12.32, 35.45], [3.2, 0.26, 35.47], [4.56, 2.61, 35.46], [0.45, 0.19, 35.46], [0.87, 4.29, 35.45], [7.12, 0.66, 33.95], [0.86, 3.38, 33.99], [5.38, 3.03, 34.0], [6.94, 2.36, 33.92], [5.51, 0.11, 34.0], [2.24, 2.37, 34.02], [1.97, 11.08, 34.06], [3.02, 2.05, 32.53], [1.91, 12.23, 32.86], [4.82, 12.38, 32.49], [3.23, 0.35, 32.32], [4.55, 2.74, 32.52], [0.47, 0.14, 32.53], [0.99, 4.25, 32.48], [6.92, 8.28, 49.97], [5.44, 5.82, 49.98], [0.9, 5.77, 49.98], [6.89, 6.62, 50.48], [0.85, 9.1, 50.24], [4.05, 6.56, 50.25], [4.65, 10.56, 50.25], [3.36, 7.05, 48.8], [4.56, 9.73, 48.8], [1.64, 9.42, 48.79], [3.19, 8.73, 48.73], [1.73, 6.49, 48.7], [5.88, 8.62, 48.69], [5.67, 4.75, 48.7], [6.7, 8.31, 47.2], [5.53, 5.61, 47.2], [1.04, 5.95, 47.2], [6.9, 6.63, 47.22], [0.82, 9.05, 47.27], [4.11, 6.54, 47.27], [4.63, 10.62, 47.27], [3.41, 7.05, 45.78], [4.53, 9.77, 45.78], [1.62, 9.38, 45.78], [3.19, 8.73, 45.78], [1.84, 6.4, 45.76], [5.91, 8.77, 45.76], [5.54, 4.7, 45.76], [6.67, 8.3, 44.3], [5.56, 5.59, 44.3], [1.05, 5.98, 44.3], [6.9, 6.63, 44.3], [0.82, 8.98, 44.3], [4.18, 6.58, 44.3], [4.55, 10.66, 44.3], [3.42, 7.05, 42.83], [4.52, 9.77, 42.83], [1.62, 9.38, 42.82], [3.18, 8.73, 42.83], [1.85, 6.38, 42.83], [5.91, 8.78, 42.82], [5.53, 4.7, 42.83], [6.67, 8.3, 41.35], [5.56, 5.59, 41.35], [1.05, 5.98, 41.35], [6.9, 6.63, 41.35], [0.82, 8.98, 41.35], [4.18, 6.58, 41.35], [4.55, 10.66, 41.35], [3.42, 7.05, 39.88], [4.52, 9.77, 39.88], [1.62, 9.38, 39.88], [3.18, 8.73, 39.88], [1.85, 6.38, 39.88], [5.91, 8.78, 39.88], [5.53, 4.7, 39.88], [6.67, 8.3, 38.4], [5.56, 5.59, 38.41], [1.05, 5.98, 38.41], [6.9, 6.63, 38.41], [0.82, 8.98, 38.4], [4.18, 6.58, 38.41], [4.55, 10.66, 38.4], [3.42, 7.06, 36.93], [4.53, 9.77, 36.91], [1.61, 9.36, 36.91], [3.18, 8.73, 36.9], [1.85, 6.39, 36.94], [5.91, 8.77, 36.92], [5.54, 4.7, 36.94], [6.66, 8.32, 35.42], [5.57, 5.62, 35.49], [1.05, 5.99, 35.48], [6.91, 6.65, 35.47], [0.8, 9.03, 35.41], [4.17, 6.59, 35.45], [4.59, 10.63, 35.42], [3.42, 7.07, 33.96], [4.51, 9.77, 33.88], [1.58, 9.42, 33.89], [3.15, 8.73, 33.84], [1.83, 6.41, 34.02], [5.84, 8.67, 33.93], [5.63, 4.71, 34.04], [6.7, 8.29, 32.46], [5.57, 5.54, 32.53], [1.11, 5.96, 32.53], [6.95, 6.57, 32.4], [0.69, 9.21, 32.45], [4.16, 6.5, 32.5], [4.58, 10.72, 32.48]], "largest_force_eV_per_A": 0.021}, "notes_on_the_results": {"warnings": ["Alone, the slab of Cd₂GeAs₄ has states deep in its gap, as a face that isn't fully reconstructed does. Its bare levels, the dipole and the work may therefore be far from a real surface's, and so may the line-up where the crystals hardly bond.", "The joined cell has next to no gap in r²SCAN, so the offsets depend on how the states there are filled.", "The joined cell has rearranged, moving an atom of As in Cd₂GeAs₄ by 2.0 Å, and another search could end elsewhere.", "The comparison with measurements had no search of the whole zone, and took every spin–orbit shift from r²SCAN, so it doesn't test how the edges of Cd₂GeAs₄ are found here."]}, "run_times": ["structure search with the learned potential PET-MAD and D3 (280 atoms): 1,187 s on 16 vCPUs (AMD EPYC).", "r²SCAN+rVV10 potentials and edges of a bulk crystal in our DFT code, 2 runs (14 to 28 atoms): 7 to 20 s each on 16 vCPUs (AMD EPYC).", "HSE06 band edges of a bulk crystal in our DFT code (28 atoms): 53 s on 60 vCPUs (AMD EPYC).", "HSE06 band edges of a bulk crystal in our DFT code (14 atoms): 12 s on 16 vCPUs (AMD EPYC).", "r²SCAN+rVV10 relaxation of a slab in our DFT code, 3 runs (98 to 280 atoms): 139 to 2,381 s each on 16 vCPUs (AMD EPYC, Intel Xeon).", "r²SCAN+rVV10 single point of a slab in our DFT code, 3 runs (98 to 280 atoms): 66 to 1,146 s each on 16 vCPUs (AMD EPYC, Intel Xeon).", "HSE06 band edges of Cd₂GeAs₄, at listed points and over the zone, in our DFT code (28 atoms): 30 s on 16 vCPUs (AMD EPYC).", "HSE06 band edges of Si₃N₄, at listed points and over the zone, in our DFT code (14 atoms): 13 s on 16 vCPUs (Intel Xeon)."]}